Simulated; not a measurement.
{"film": "amorphous In–Ga oxide (In:Ga = 1:1)", "defect": "one F in place of an O", "series": "F atoms in place of O in amorphous In–Ga oxide (In:Ga = 1:1), from site to site", "method": "Plane-wave PAW DFT in our DFT code, at the one k-point (¼, ¼, ¼) and at the film's own fixed lattice. r²SCAN found the structures, with the middle of a smooth cutoff at 330 eV in the searches and then at 540 eV. HSE06, DD-PBE0 and HISS are single points at those structures, at 510 eV. DD-PBE0 has 1/ε∞ = 0.275 of exact exchange, by the film's calculated ε∞, and HISS is a double range-separated hybrid. An even number of electrons was relaxed without spin, and then tested for a lower magnetic state in r²SCAN, but not in the hybrids. \"HSE06, relaxed\" is no single point, but has each structure converged again in HSE06. At each charge DFT relaxed starting structures about the site. Where a first round of those gave a form of the wanted sort, with an even number of electrons, a learned potential proposed more. The lowest form of that sort was taken, which needn't be the lowest in the cell. Where hops were searched, it then settled, step by step, into any lower minimum that it reaches with its charge kept, either over less than 0.2 eV or, if that minimum is no hop away, by a way no higher than its lowest hop. The film wasn't annealed about it. At +1 it's the ion F⁻ at the chosen O's site, or within 2.5 Å of it. At −1, r²SCAN searched for a form that traps two further electrons on metals, of which one lies within 4.2 Å of that site or of the ion. Where there is none, or the level (+1/−1) lies over the conduction edge, it's a shallow donor as far as this search shows, and any such trap is at most metastable. Its starts had the ion at or beside its site, so that form and level are for an ion that has had no time to diffuse away. Parting into a neutral vacancy and a distant ion is often lower, and is estimated apart, where both were calculated. That adds the vacancy's formation energy to that of the added ion that is its cell's lowest in r²SCAN, with no interaction or barrier. Charge 0 wasn't searched, since all three traps of one electron that we tested gave it to the band in a larger cell. A hop moves the defect by over 1.5 Å, or changes which anions are bonded to each other. It keeps its charge all the way, and in r²SCAN has a barrier back of at least 0.15 eV. Ways on which the charge leaves for a band weren't aimed at, and don't count. A move of under 2.5 Å counts only if the ion both loses a metal and gains one. Changing places with an O was hardly searched. A hop may only cross the void that it's in, and leaving that can take several times as much, so the lowest doesn't show how mobile it is. Its hops were aimed at places between the film's atoms. Most leave its own site vacant, though an O may move in. Those by way of a second vacancy, which may be far lower, weren't searched. A hop's barrier is r²SCAN's highest saddle over the start, with no zero-point energy or correction for images. Where it has several, those within 0.1 eV of that one were tested too, and some lower ones, as where its prefactor is large. Its rate adds the waiting time over any of them that lengthens the wait by a quarter or more in some method. An untested one may still be the slowest. A rate is along that one way, and counts no time in any minimum but the start. A hop's end may fall further. A single hop may be undone, so these aren't the activation energies of diffusion. Climbing-image nudged elastic bands (NEBs) ran towards the likeliest neighbouring minima. A saddle was sought at each hump, and any that converged was relaxed down both sides, until saddles, or NEBs with no hump, joined the two ends, or a few rounds had run. The lowest hops found are given, with each sort of end in turn. Rates are from harmonic transition-state theory with quantum modes and no thermal expansion, times Skodje and Truhlar's tunnelling factor for a parabolic barrier. A prefactor is one saddle's rate divided by exp(−barrier/kT), so it includes the zero-point energy, which the barrier leaves out. Every method's rate has r²SCAN's prefactor, in which any other mode within 15 cm⁻¹ of zero counts as 15. The modes are the whole cell's, at the lower cutoff. Structures and charges are r²SCAN's. A way that was still unjoined after a few rounds of NEBs was dropped, unless those put it under every joined hop, in which case more were run. In, Ga and Zn count as bonded to O, F or N within 2.65, 2.35 and 2.5 Å, and to Cl within 0.35 more. Two anions are bonded within 2.1 Å, or 2.3 with Cl. A metal's count of O leaves out an added O₂. Its bond to O is broken or made if it passes that length by 0.15 Å on both sides.", "film's_making": "The film is modelled by 8 cubic, periodic and stoichiometric cells of 180 atoms, with no surface and no hydrogen of their own. A learned potential cooled each from a melt, at 10 K/ps from 1,900 to 700 K, at no pressure. r²SCAN relaxed the cells to zero pressure, though a cube keeps a shear stress of about 1 GPa, and aged them: it put a vacancy (neutral, and +2) or a proton at each O, or a hydride beside each metal atom, relaxed, undid that and relaxed again, and kept any form that was over 0.04 eV lower with no O–O or metal–metal bond. A wider search can still find lower ones. A sputtered or ALD film isn't made so, and its structure may differ.", "known_errors": "At 14 sites of seven such defects in two compositions, r²SCAN's search was repeated with about twice the starts and paths. Two, of F and Cl in an O's place, found lower starts and hadn't ended. Of the others' 14 lowest barriers, eight stayed within 0.05 eV, and six fell, by 3 to 23%, so a lower hop is often missed. Converged again in cells four times as large, in r²SCAN at the lower cutoff, 13 barriers moved by 0.06 eV (root mean square; 4% of their mean), and one of them by about 20%. Another, which moves 26 atoms, didn't converge there. At the same structures, 94 r²SCAN barriers, none of them O₂'s, differed in VASP by 0.05 eV (root mean square; 4% of their mean), and the oxide ion's by 9%. Against the RPA at the same structures, 131 barriers of F, Cl, N₂ and the oxide ion differed by 8% in r²SCAN, 4% in HSE06, 5% in DD-PBE0 and 14% in HISS (root mean squares, over their mean of 1.3 eV). These defects' prefactors weren't tested, and nor was the harmonic approximation.", "lab_check": "We know of no measured barrier or rate that is surely this defect's, so these values are unchecked.", "cell": {"atoms": "In36 Ga36 O108", "side_Å": 13.16, "film's_density_g/cm³": 6.02}, "site": "cell 8, site 169 (In2Ga2), an O that was chosen at random, apart from its cell's others", "charges": [{"charge": "+1", "start": {"it_is": "a fluoride ion", "its_anions": [{"atom": "F", "its_metals_(and_how_many_O_each_has)": "Ga at 1.85 Å (3 O), In at 2.21 Å (5 O), In at 2.38 Å (6 O)", "Bader_charge_e": -0.79}]}, "search": "18 relaxations at neighbouring places, 9 NEBs and 15 saddles, some of which may be the same", "hops": [{"hop": "F moves to another place", "its_move_Å": 1.77, "its_metals": {"kept": "InGa", "lost": "In", "gained": "In"}, "from_its_site_at_the_start_and_the_end_Å": [0.5, 2.1], "an_O_ends_within_1_Å_of_where_it_was": true, "saddles_on_the_way": 1, "film's_change": {"furthest_move": "F by 1.77 Å", "move_over_0.5_Å": "1 F and 2 O", "bonds_broken": "1 In–O", "bonds_made": "1 In–O and 1 Ga–O"}, "saddle": {"its_unstable_mode_moves_most": "O", "its_anions": [{"atom": "F", "its_metals_(and_how_many_O_each_has)": "Ga at 1.84 Å (3 O), In at 2.27 Å (5 O), In at 2.61 Å (4 O)", "Bader_charge_e": -0.79}], "moving_O's_metals": "Ga at 1.86 Å (4 O), In at 2.04 Å (6 O), In at 2.11 Å (5 O)", "atoms_within_3.5_Å_of_the_moving_O_xyz": "O 0.00 0.00 0.00; Ga 1.17 -0.41 1.39; In -0.59 1.91 0.44; In -0.93 -0.63 -1.79; O 1.29 1.35 1.89; Ga -1.69 -1.32 1.57; F -2.37 -1.24 -0.14; O -0.12 -1.08 2.50; O -1.44 1.49 -1.80; O 2.32 -1.46 0.41; O -0.45 -2.62 -1.21; In 2.90 0.07 -1.15; O 0.03 0.03 -3.44; O 2.12 -1.39 -2.37", "imaginary_wavenumber_cm⁻¹": 125}, "end": {"it_is": "a fluoride ion", "its_anions": [{"atom": "F", "its_metals_(and_how_many_O_each_has)": "Ga at 1.94 Å (4 O), In at 2.32 Å (6 O), In at 2.43 Å (5 O)", "Bader_charge_e": -0.8}]}, "end_over_the_start_eV": {"r²SCAN": 0.13, "HSE06": 0.09, "DD-PBE0": 0.09, "HISS": 0.05, "HSE06, relaxed": 0.1}, "barrier_eV": {"r²SCAN": 0.58, "HSE06": 0.53, "DD-PBE0": 0.53, "HISS": 0.51, "HSE06, relaxed": 0.52}, "barrier's_range_across_methods": {"eV": 0.08, "percent_of_their_mean": 14}, "zero-point_change_eV": 0.01, "rates": {"100 °C": {"prefactor_THz": 9.1, "log10_of_the_rate_per_second": {"r²SCAN": 5.1, "HSE06": 5.8, "DD-PBE0": 5.8, "HISS": 6.1, "HSE06, relaxed": 5.9}, "range_in_decades": 1.0}, "250 °C": {"prefactor_THz": 10.0, "log10_of_the_rate_per_second": {"r²SCAN": 7.4, "HSE06": 7.9, "DD-PBE0": 7.9, "HISS": 8.1, "HSE06, relaxed": 8.0}, "range_in_decades": 0.7}, "400 °C": {"prefactor_THz": 11.0, "log10_of_the_rate_per_second": {"r²SCAN": 8.7, "HSE06": 9.1, "DD-PBE0": 9.1, "HISS": 9.3, "HSE06, relaxed": 9.1}, "range_in_decades": 0.6}}}], "barriers_of_the_other_hops_that_were_found,_in_r²SCAN_at_the_lower_cutoff_eV": [0.82, 1.47, 2.04, 2.17, 2.31], "notes": ["r²SCAN's search also met a minimum 0.68 eV under the start, with the defect 3.1 Å away and 2 of the atoms moved by over 0.5 Å."]}], "note_on_the_runs": "A run of rough relaxations has up to four, with the time of all and the steps of the longest.", "run_times": ["rough r²SCAN relaxations of a search, in our DFT code, 5 runs (180 atoms): 614 to 1,317 s each on 4 vCPUs (AMD EPYC, Intel Xeon).", "rough r²SCAN bands, with their saddles and descents, in our DFT code, 9 runs (180 atoms): 1,236 to 11,758 s each on 4 vCPUs (AMD EPYC, Intel Xeon).", "r²SCAN saddle search and single point, in our DFT code (180 atoms): 613 s on 8 vCPUs (Intel Xeon).", "single points in HSE06, DD-PBE0, HISS, with the search for lower states, in our DFT code, 2 runs (180 atoms): 44 to 54 s each on one H100.", "HSE06 saddle search and single point, in our DFT code (180 atoms): 43 s on one H100.", "r²SCAN relaxation and single point, in our DFT code (180 atoms): 410 s on 8 vCPUs (Intel Xeon).", "HSE06 relaxation and single point, in our DFT code (180 atoms): 28 s on one H100.", "the whole cell's rough r²SCAN force constants, by finite differences, in our DFT code, 2 runs (180 atoms): 245 to 266 s each on one H100."]}